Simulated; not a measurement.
{"series": "Wet etching by water, helped by H₃PO₄, with 3 further water molecules: Ge–SiH₃, with H or SiH₃ on the centre", "what_changes": "the number of SiH₃ groups on the centre", "about": "These values are gathered from the members' own records, and the series may have further members that aren't given here. A pair of members is compared in the methods that have both. The methods disagree on it if two put it in opposite orders, each by more than any stated margin, and it's otherwise too close to tell if one is within that margin. Signs are counted likewise. A percentage is null where the mean size is within the margin. Agreement between methods doesn't show that they're right.", "quantities": [{"quantity": "the free-energy barrier at 25 °C, in kJ/mol, as the largest rise from the separate reactants, their complex or an intermediate", "methods_and_checks": ["Each cluster is a free molecule, whose name gives the bond that breaks after a dash, or as atoms 1 and 2 of its SMILES, and one step's rate isn't a film's etch rate. The functionals' values are def2-TZVPD single points by PySCF 2.15.1, in SMD water unless another continuum is named, on B3LYP-D4's structures, which a learned potential proposed, and with B3LYP-D4's vibrations. Any CCSD(T) is Psi4 1.11's DLPNO, with MP2's correction to the basis limit and ωB97M-V's solvation. The separate reactants are the cluster alone, and the etchant with its waters, each at 1 mol/L but for water, which is pure. Every method's barrier is along the path whose top is the lowest found by ωB97M-V, though it may start from a minimum beside that path, and every method's highest free energy is on that same path, which needn't be the lowest by the other methods. These calculations missed their check against measurements. ωB97M-V's barriers are 13 kJ/mol (17%) off on average for molecules in water, and order 49 of 53 clearly different pairs rightly, but its differences are about as far off as the measured ones are large. Against films' etch rates it's 27 kJ/mol (30%) off for Si, Ge and their compounds, and 44 (54%) too low for metals' oxides. It orders only 24 of 35 clear pairs of films rightly, and wrongly makes nitride faster than silica in dilute HF, and Ge slower than Si in H₂O₂.", "Water's own path also runs in such a bath, so a barrier above water's doesn't mean that this etchant slows the step."], "members": [{"member": "GeH₃–SiH₃", "note": "Direct.", "ωB97M-V": 194.0, "PBE0-D3(BJ)": 185.2, "r²SCAN-D4": 179.5, "LC-ωPBE-D3(BJ)": 198.1, "ωB97M-V in C-PCM": 203.8}, {"member": "GeH₂(SiH₃)–SiH₃", "note": "Direct.", "ωB97M-V": 207.1, "PBE0-D3(BJ)": 201.9, "r²SCAN-D4": 195.4, "LC-ωPBE-D3(BJ)": 210.8, "ωB97M-V in C-PCM": 215.8}, {"member": "Ge(SiH₃)₃–SiH₃", "note": "Direct.", "ωB97M-V": 199.2, "PBE0-D3(BJ)": 199.8, "r²SCAN-D4": 192.0, "LC-ωPBE-D3(BJ)": 200.5, "ωB97M-V in C-PCM": 205.1}], "agreement": {"margin": 4.0, "all methods": {"on_each_member's_sign": {"agree": 3, "disagree": 0}, "on_each_pair's_order": {"agree": 1, "disagree": 0, "too_close_to_tell": 2}}, "PBE0-D3(BJ) against ωB97M-V": {"on_each_member's_sign": {"agree": 3, "disagree": 0}, "on_each_pair's_order": {"agree": 2, "disagree": 0, "too_close_to_tell": 1}, "mean_difference": -4.47, "mean_absolute_difference_as_percent_of_the_mean_size": 2.4, "mean_absolute_difference_in_changes_between_members_as_percent_of_their_mean_size": 71.8}, "r²SCAN-D4 against ωB97M-V": {"on_each_member's_sign": {"agree": 3, "disagree": 0}, "on_each_pair's_order": {"agree": 2, "disagree": 0, "too_close_to_tell": 1}, "mean_difference": -11.1, "mean_absolute_difference_as_percent_of_the_mean_size": 5.6, "mean_absolute_difference_in_changes_between_members_as_percent_of_their_mean_size": 55.7}, "LC-ωPBE-D3(BJ) against ωB97M-V": {"on_each_member's_sign": {"agree": 3, "disagree": 0}, "on_each_pair's_order": {"agree": 2, "disagree": 0, "too_close_to_tell": 1}, "mean_difference": 3.03, "mean_absolute_difference_as_percent_of_the_mean_size": 1.5, "mean_absolute_difference_in_changes_between_members_as_percent_of_their_mean_size": 21.4}, "ωB97M-V in C-PCM against ωB97M-V": {"on_each_member's_sign": {"agree": 3, "disagree": 0}, "on_each_pair's_order": {"agree": 2, "disagree": 0, "too_close_to_tell": 1}, "mean_difference": 8.13, "mean_absolute_difference_as_percent_of_the_mean_size": 4.1, "mean_absolute_difference_in_changes_between_members_as_percent_of_their_mean_size": 29.8}}}, {"quantity": "the path's highest free energy above the separate reactants at 25 °C, in kJ/mol", "methods_and_checks": ["Each cluster is a free molecule, whose name gives the bond that breaks after a dash, or as atoms 1 and 2 of its SMILES, and one step's rate isn't a film's etch rate. The functionals' values are def2-TZVPD single points by PySCF 2.15.1, in SMD water unless another continuum is named, on B3LYP-D4's structures, which a learned potential proposed, and with B3LYP-D4's vibrations. Any CCSD(T) is Psi4 1.11's DLPNO, with MP2's correction to the basis limit and ωB97M-V's solvation. The separate reactants are the cluster alone, and the etchant with its waters, each at 1 mol/L but for water, which is pure. Every method's barrier is along the path whose top is the lowest found by ωB97M-V, though it may start from a minimum beside that path, and every method's highest free energy is on that same path, which needn't be the lowest by the other methods. These calculations missed their check against measurements. ωB97M-V's barriers are 13 kJ/mol (17%) off on average for molecules in water, and order 49 of 53 clearly different pairs rightly, but its differences are about as far off as the measured ones are large. Against films' etch rates it's 27 kJ/mol (30%) off for Si, Ge and their compounds, and 44 (54%) too low for metals' oxides. It orders only 24 of 35 clear pairs of films rightly, and wrongly makes nitride faster than silica in dilute HF, and Ge slower than Si in H₂O₂.", "Water's own path also runs in such a bath, so a barrier above water's doesn't mean that this etchant slows the step."], "members": [{"member": "GeH₃–SiH₃", "ωB97M-V": 194.0, "PBE0-D3(BJ)": 185.2, "r²SCAN-D4": 179.5, "LC-ωPBE-D3(BJ)": 198.1, "ωB97M-V in C-PCM": 203.8}, {"member": "GeH₂(SiH₃)–SiH₃", "ωB97M-V": 207.1, "PBE0-D3(BJ)": 201.9, "r²SCAN-D4": 195.4, "LC-ωPBE-D3(BJ)": 210.8, "ωB97M-V in C-PCM": 215.8}, {"member": "Ge(SiH₃)₃–SiH₃", "ωB97M-V": 199.2, "PBE0-D3(BJ)": 199.8, "r²SCAN-D4": 192.0, "LC-ωPBE-D3(BJ)": 200.5, "ωB97M-V in C-PCM": 205.1}], "agreement": {"margin": 4.0, "all methods": {"on_each_member's_sign": {"agree": 3, "disagree": 0}, "on_each_pair's_order": {"agree": 1, "disagree": 0, "too_close_to_tell": 2}}, "PBE0-D3(BJ) against ωB97M-V": {"on_each_member's_sign": {"agree": 3, "disagree": 0}, "on_each_pair's_order": {"agree": 2, "disagree": 0, "too_close_to_tell": 1}, "mean_difference": -4.47, "mean_absolute_difference_as_percent_of_the_mean_size": 2.4, "mean_absolute_difference_in_changes_between_members_as_percent_of_their_mean_size": 71.8}, "r²SCAN-D4 against ωB97M-V": {"on_each_member's_sign": {"agree": 3, "disagree": 0}, "on_each_pair's_order": {"agree": 2, "disagree": 0, "too_close_to_tell": 1}, "mean_difference": -11.1, "mean_absolute_difference_as_percent_of_the_mean_size": 5.6, "mean_absolute_difference_in_changes_between_members_as_percent_of_their_mean_size": 55.7}, "LC-ωPBE-D3(BJ) against ωB97M-V": {"on_each_member's_sign": {"agree": 3, "disagree": 0}, "on_each_pair's_order": {"agree": 2, "disagree": 0, "too_close_to_tell": 1}, "mean_difference": 3.03, "mean_absolute_difference_as_percent_of_the_mean_size": 1.5, "mean_absolute_difference_in_changes_between_members_as_percent_of_their_mean_size": 21.4}, "ωB97M-V in C-PCM against ωB97M-V": {"on_each_member's_sign": {"agree": 3, "disagree": 0}, "on_each_pair's_order": {"agree": 2, "disagree": 0, "too_close_to_tell": 1}, "mean_difference": 8.13, "mean_absolute_difference_as_percent_of_the_mean_size": 4.1, "mean_absolute_difference_in_changes_between_members_as_percent_of_their_mean_size": 29.8}}}]}